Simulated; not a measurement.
{"series": "Ag clusters on Cu(111)", "what_changes": "the number of atoms", "about": "These values are gathered from the members' own records, and the series may have further members that aren't given here. A pair of members is compared in the methods that have both. The methods disagree on it if two put it in opposite orders, each by more than any stated margin, and it's otherwise too close to tell if one is within that margin. Signs are counted likewise. A percentage is null where the mean size is within the margin. Agreement between methods doesn't show that they're right.", "quantities": [{"quantity": "binding of the last atom, against a lone adatom, in eV", "methods_and_checks": ["Slab DFT in our DFT code, on the lowest flat and heaped clusters that a search with learned potentials and DFT found. Each semilocal method relaxed those, and any hybrid's or VASP's values are single points. A positive binding is a gain. One that breaks or much stretches a bond of the slab counts as reacted, and is used only where no other was found, or where most clusters react. A cluster is heaped if an atom sits on top of others, or stands over 1.2 Å above one and clearly further from the slab, so an upright one counts. Any other is called flat, and can be tilted, puckered or even three-dimensional. Either may be a saddle. This method missed our own marks against measurements. In r²SCAN+rVV10, dimers' binding on metals had a median error of 47% (0.09 eV; always guessing the measured median gives 34%), too strong in 6 of 14, with the right sign in 10 of 11 changes over 0.1 eV. Lone atoms' binding, nearly all on metals, had a median error of 26% (0.53 eV; always guessing the measured median gives 15%), too strong in 21 of 26, with the right sign in 48 of 62 changes over 0.1 eV. Whether the flat cluster of six is the lower gave the observed wetting in 50 of 59 pairs, and wrongly said 'wets' in 9 and 'does not wet' in 0, while guessing that metals alone are wetted gets 50. No nitride, silica or passivated face was among these. The search can miss a form's lowest cluster, and the slab, its mesh or a sheet's cell can be too small. A search of twice the effort from another seed, on 25 random pairs whose surface mostly stays intact, ended over 0.1 eV lower for 8 of 129 structures and as much higher for 1 (by at most 1.2 eV, or 11% of that one's binding against free atoms). It found 6 forms that the first hadn't, and missed 3. With a denser mesh (and a metal one layer thicker) or a wider sheet, the binding per atom of 12 clusters of four against free atoms moved by at most 0.09 eV (2%). Heaped less flat moved by at most 0.11 eV (10% of its mean size), but for one case whose new search missed the lowest heap, by 2.0 eV."], "members": [{"member": "2 atoms", "r²SCAN+rVV10": 0.11, "RPBE": 0.01, "PBEsol": 0.12}, {"member": "3 atoms", "r²SCAN+rVV10": 0.18, "RPBE": 0.0, "PBEsol": 0.21}, {"member": "4 atoms", "r²SCAN+rVV10": 0.28, "RPBE": 0.13, "PBEsol": 0.31}, {"member": "5 atoms", "r²SCAN+rVV10": 0.35, "RPBE": 0.15, "PBEsol": 0.37}, {"member": "6 atoms", "note": "Its own record lists doubts.", "r²SCAN+rVV10": 0.4, "RPBE": 0.16, "PBEsol": 0.4}], "agreement": {"margin": 0.05, "all methods": {"on_each_member's_sign": {"agree": 3, "disagree": 0, "too_close_to_tell": 2}, "on_each_pair's_order": {"agree": 6, "disagree": 0, "too_close_to_tell": 4}}, "RPBE against r²SCAN+rVV10": {"on_each_member's_sign": {"agree": 3, "disagree": 0, "too_close_to_tell": 2}, "on_each_pair's_order": {"agree": 6, "disagree": 0, "too_close_to_tell": 4}, "mean_difference": -0.174, "mean_absolute_difference_as_percent_of_the_mean_size": 65.9, "mean_absolute_difference_in_changes_between_members_as_percent_of_their_mean_size": 44.0}, "PBEsol against r²SCAN+rVV10": {"on_each_member's_sign": {"agree": 5, "disagree": 0}, "on_each_pair's_order": {"agree": 9, "disagree": 0, "too_close_to_tell": 1}, "mean_difference": 0.018, "mean_absolute_difference_as_percent_of_the_mean_size": 6.8, "mean_absolute_difference_in_changes_between_members_as_percent_of_their_mean_size": 10.7}}}, {"quantity": "energy per atom over the bulk metal, in eV", "methods_and_checks": ["Slab DFT in our DFT code, on the lowest flat and heaped clusters that a search with learned potentials and DFT found. Each semilocal method relaxed those, and any hybrid's or VASP's values are single points. A positive binding is a gain. One that breaks or much stretches a bond of the slab counts as reacted, and is used only where no other was found, or where most clusters react. A cluster is heaped if an atom sits on top of others, or stands over 1.2 Å above one and clearly further from the slab, so an upright one counts. Any other is called flat, and can be tilted, puckered or even three-dimensional. Either may be a saddle. This method missed our own marks against measurements. In r²SCAN+rVV10, dimers' binding on metals had a median error of 47% (0.09 eV; always guessing the measured median gives 34%), too strong in 6 of 14, with the right sign in 10 of 11 changes over 0.1 eV. Lone atoms' binding, nearly all on metals, had a median error of 26% (0.53 eV; always guessing the measured median gives 15%), too strong in 21 of 26, with the right sign in 48 of 62 changes over 0.1 eV. Whether the flat cluster of six is the lower gave the observed wetting in 50 of 59 pairs, and wrongly said 'wets' in 9 and 'does not wet' in 0, while guessing that metals alone are wetted gets 50. No nitride, silica or passivated face was among these. The search can miss a form's lowest cluster, and the slab, its mesh or a sheet's cell can be too small. A search of twice the effort from another seed, on 25 random pairs whose surface mostly stays intact, ended over 0.1 eV lower for 8 of 129 structures and as much higher for 1 (by at most 1.2 eV, or 11% of that one's binding against free atoms). It found 6 forms that the first hadn't, and missed 3. With a denser mesh (and a metal one layer thicker) or a wider sheet, the binding per atom of 12 clusters of four against free atoms moved by at most 0.09 eV (2%). Heaped less flat moved by at most 0.11 eV (10% of its mean size), but for one case whose new search missed the lowest heap, by 2.0 eV."], "members": [{"member": "2 atoms", "r²SCAN+rVV10": 0.39, "RPBE": 0.16, "PBEsol": 0.4}, {"member": "3 atoms", "r²SCAN+rVV10": 0.35, "RPBE": 0.17, "PBEsol": 0.35}, {"member": "4 atoms", "r²SCAN+rVV10": 0.3, "RPBE": 0.14, "PBEsol": 0.3}, {"member": "5 atoms", "r²SCAN+rVV10": 0.26, "RPBE": 0.11, "PBEsol": 0.26}, {"member": "6 atoms", "note": "Its own record lists doubts.", "r²SCAN+rVV10": 0.23, "RPBE": 0.1, "PBEsol": 0.23}], "agreement": {"margin": 0.04, "all methods": {"on_each_member's_sign": {"agree": 5, "disagree": 0}, "on_each_pair's_order": {"agree": 4, "disagree": 0, "too_close_to_tell": 6}}, "RPBE against r²SCAN+rVV10": {"on_each_member's_sign": {"agree": 5, "disagree": 0}, "on_each_pair's_order": {"agree": 4, "disagree": 0, "too_close_to_tell": 6}, "mean_difference": -0.17, "mean_absolute_difference_as_percent_of_the_mean_size": 55.6, "mean_absolute_difference_in_changes_between_members_as_percent_of_their_mean_size": 56.1}, "PBEsol against r²SCAN+rVV10": {"on_each_member's_sign": {"agree": 5, "disagree": 0}, "on_each_pair's_order": {"agree": 7, "disagree": 0, "too_close_to_tell": 3}, "mean_difference": 0.002, "mean_absolute_difference_as_percent_of_the_mean_size": 0.7, "mean_absolute_difference_in_changes_between_members_as_percent_of_their_mean_size": 4.9}}}, {"quantity": "heaped less flat, for the whole cluster (positive if flat is lower), in eV", "methods_and_checks": ["Slab DFT in our DFT code, on the lowest flat and heaped clusters that a search with learned potentials and DFT found. Each semilocal method relaxed those, and any hybrid's or VASP's values are single points. A positive binding is a gain. One that breaks or much stretches a bond of the slab counts as reacted, and is used only where no other was found, or where most clusters react. A cluster is heaped if an atom sits on top of others, or stands over 1.2 Å above one and clearly further from the slab, so an upright one counts. Any other is called flat, and can be tilted, puckered or even three-dimensional. Either may be a saddle. This method missed our own marks against measurements. In r²SCAN+rVV10, dimers' binding on metals had a median error of 47% (0.09 eV; always guessing the measured median gives 34%), too strong in 6 of 14, with the right sign in 10 of 11 changes over 0.1 eV. Lone atoms' binding, nearly all on metals, had a median error of 26% (0.53 eV; always guessing the measured median gives 15%), too strong in 21 of 26, with the right sign in 48 of 62 changes over 0.1 eV. Whether the flat cluster of six is the lower gave the observed wetting in 50 of 59 pairs, and wrongly said 'wets' in 9 and 'does not wet' in 0, while guessing that metals alone are wetted gets 50. No nitride, silica or passivated face was among these. The search can miss a form's lowest cluster, and the slab, its mesh or a sheet's cell can be too small. A search of twice the effort from another seed, on 25 random pairs whose surface mostly stays intact, ended over 0.1 eV lower for 8 of 129 structures and as much higher for 1 (by at most 1.2 eV, or 11% of that one's binding against free atoms). It found 6 forms that the first hadn't, and missed 3. With a denser mesh (and a metal one layer thicker) or a wider sheet, the binding per atom of 12 clusters of four against free atoms moved by at most 0.09 eV (2%). Heaped less flat moved by at most 0.11 eV (10% of its mean size), but for one case whose new search missed the lowest heap, by 2.0 eV."], "members": [{"member": "3 atoms", "r²SCAN+rVV10": 1.04, "RPBE": 0.5, "PBEsol": 0.95}, {"member": "4 atoms", "r²SCAN+rVV10": 0.74, "RPBE": 0.35, "PBEsol": 0.66}, {"member": "5 atoms", "r²SCAN+rVV10": 0.54, "RPBE": 0.25, "PBEsol": 0.48}, {"member": "6 atoms", "note": "Its own record lists doubts.", "r²SCAN+rVV10": 0.39, "RPBE": 0.22, "PBEsol": 0.37}], "agreement": {"margin": 0.05, "all methods": {"on_each_member's_sign": {"agree": 4, "disagree": 0}, "on_each_pair's_order": {"agree": 5, "disagree": 0, "too_close_to_tell": 1}}, "RPBE against r²SCAN+rVV10": {"on_each_member's_sign": {"agree": 4, "disagree": 0}, "on_each_pair's_order": {"agree": 5, "disagree": 0, "too_close_to_tell": 1}, "mean_difference": -0.348, "mean_absolute_difference_as_percent_of_the_mean_size": 51.3, "mean_absolute_difference_in_changes_between_members_as_percent_of_their_mean_size": 56.3}, "PBEsol against r²SCAN+rVV10": {"on_each_member's_sign": {"agree": 4, "disagree": 0}, "on_each_pair's_order": {"agree": 6, "disagree": 0}, "mean_difference": -0.0625, "mean_absolute_difference_as_percent_of_the_mean_size": 9.2, "mean_absolute_difference_in_changes_between_members_as_percent_of_their_mean_size": 10.7}}}]}